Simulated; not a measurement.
{"material": "Fm-3m La(111) on P2₁/c ZrO₂(110)", "family": "metals on semiconductors and insulators", "design": {"substrate": "ZrO2", "film": "La Fm-3m", "fit": 1}, "method": "One abrupt interface between two stoichiometric slabs in vacuum, at 0 K, with the film strained to the substrate. Indices are on the axes of each space group's standard setting. Each crystal was relaxed beforehand in r²SCAN+rVV10 in VASP. The learned potential PET-MAD ranked its faces and endings, and with D3 chose the arrangement, and but for magnetic metals and some other magnets set the film's thinning and inner displacements and each slab's far face, which DFT holds as they are. r²SCAN+rVV10 in our DFT code (PAW, 480 eV, dipole correction) relaxed up to 6 Å on each side of the interface, and the same atoms of each slab alone, for up to three pairs of endings. The values are those of the pair with the highest work of separation less the cost of its two cuts, which is the potential's less what the bare slabs gain in DFT. Band edges are those of the unstrained bulk crystals in HSE06, plus any spin–orbit shift from r²SCAN in VASP, lined up by the atoms' potentials in each slab's middle, and followed to the interface along any field there.", "check_against_measurements": {"summary": "The barriers were compared with published measurements on 249 pairs, whatever face was measured and with a pair's two barriers related by its measured gap, and were 0.45 eV off for electrons and 0.53 for holes (root mean square), with the largest misses on wide gaps. Their differences between two substrates under one metal beat predicting none, though for electrons only narrowly without the gaps of over 5 eV, but those between two metals on one substrate didn't: they were 0.44 eV off against 0.38, though 70% of those measured at 0.2 eV or more had the right sign. The works were compared with those of 62 pairs, mostly from liquid drops on ceramics or glass and then raised by 28% (the median by which the solid metals' calculated surface energies exceed their liquids' measured surface tensions), and were 0.76 J/m² too high on average, most of all on nitrides, SiC and diamond, and their differences were worse than predicting none (1.04 against 0.54 J/m²). The dipole is unchecked. Where two metals' barriers were calculated to differ by 0.65 eV or more, the measured difference was typically a third of that, so a ranking of metals is the calculation's, and may not hold in real contacts. The 25 electron barriers that were calculated at 0.6 eV or less, with 1.5 eV or more for holes, were 0.5 eV too low on average. About a fifth of the library was added after this comparison: most of its magnets, ordered alloys and semimetals, every crystal of over 24 atoms, and those with Pr, Nd or a noble gas. Eleven electron barriers with those metals, seven of them Cr's, were then 0.77 eV off, or 0.43 without Cr on BN, which was 2.2 eV too low. Three more were stopped unfinished.", "properties": {"electron barrier": {"bar": "missed, with an error in a change of substrate of 0.63 eV, against a bar of 0.40 and 1.31 for predicting no change", "least_change_taken_as_resolved": "0.65 eV"}, "hole barrier": {"bar": "missed, with an error in a change of substrate of 0.80 eV, against a bar of 0.40 and 1.71 for predicting no change", "least_change_taken_as_resolved": "0.8 eV"}}, "failed": {"a barrier's change between two metals on one substrate": "an error of 0.44 eV, against a bar of 0.40 and 0.38 for predicting no change", "work of separation": "an error in a change of 1.04 J/m², against a bar of 0.45 and 0.54 for predicting no change"}}, "known_limit": "Against measurements of liquid metals on crystals with a gap, this method's works of separation did worse than predicting no change. They are those of ideal, clean faces, and can be many times the measured ones, above all on diamond, SiC and nitrides.", "warnings": ["Nothing tests how far the two crystals would react in time, or whether this interface could be grown. Other faces, endings or oxygen contents can give very different values."], "caution": "Some of these results are doubtful; see the notes after them.", "substrate": {"formula": "ZrO2", "space_group": "P2_1/c", "lattice_lengths_A": [5.141, 5.22, 5.318], "face": "(110)", "cells_in_the_ending": 1, "outer_planes_before_relaxing": "ZrO₃, Zr at 0.5 Å, O at 0.8 Å, O at 1.5 Å", "on_the_relaxed_bare_face": "each element's outermost atom lies at a depth of 0.0 Å for O and 0.4 Å for Zr", "hse06_gap_eV": 5.2, "r2scan_rvv10_gap_without_spin_orbit_coupling_eV": 4.13, "spin_orbit_coupling_included": true, "bare_ionisation_energy_eV": 6.92, "bare_electron_affinity_eV": 1.72}, "film": {"formula": "La", "space_group": "Fm-3m", "lattice_lengths_A": [5.255, 5.255, 5.255], "face": "(111)", "cells_in_the_ending": 1, "outer_planes_before_relaxing": "La, La at 3.0 Å", "note": "The lattice lengths are the unstrained crystal's, and the bare levels the strained film's.", "bare_work_function_eV": 3.39}, "fit": "10 cells of La(111) on 3 of ZrO₂(110), with [01-1] along [1-10], in 116.1 Å² and 220 atoms; the film is strained by −1.4% and −1.5% in the plane and +1.9% along its normal", "values": {"electron_barrier_eV": 0.52, "hole_barrier_eV": 4.68, "work_of_separation_J_per_m2": 1.67, "shortest_distance_across_A": 2.43, "interface_dipole_eV": 1.15}, "standard_errors": {}, "definitions": {"electron_barrier_eV": "The substrate's conduction edge less the Fermi level.", "hole_barrier_eV": "The Fermi level less the substrate's valence edge.", "work_of_separation_J_per_m2": "The energy to part the interface into two relaxed slabs, with the film still strained.", "shortest_distance_across_A": "The shortest distance between an atom of the substrate and one of the film.", "interface_dipole_eV": "How far joining raises the film's levels against the substrate's, from where a common vacuum level puts them."}, "search": ["the learned potential PET-MAD, with D3's dispersion, relaxed 32 placings, and has a work of separation of 1.88 J/m² for this one", "ZrO₂ ends, before relaxing and in one cell of its face, in ZrO₃, Zr at 0.5 Å, O at 0.8 Å, O at 1.5 Å"], "other_endings": [], "bonding": "shortest distance across 2.43 Å (La–O, the film's atom first); contacts within 1.17 times their covalent radii and 0.7 Å of both atoms' shortest: La–O 19.8 per nm² at 2.43–3.06 Å, La–Zr 6.0 per nm² at 3.20–3.49 Å", "structure": {"cell_A": [[-0.831, 7.28, 0.0], [-15.955, 0.0, 0.0], [0.0, 0.0, 40.96]], "symbols": "O O O Zr Zr O O Zr Zr O O O O O O Zr Zr O O Zr Zr O O O O O O Zr Zr O O Zr Zr O O O O O O Zr Zr O O Zr Zr O O O O O O Zr Zr O O Zr Zr O O O O O O Zr Zr O O Zr Zr O O O O O O Zr Zr O O Zr Zr O O O O O O Zr Zr O O Zr Zr O O O O O O Zr Zr O O Zr Zr O O O O O O Zr Zr O O Zr Zr O O O O O O Zr Zr O O Zr Zr O O O O O O Zr Zr O O Zr Zr O O O O O O Zr Zr O O Zr Zr O O O O O O Zr Zr O O Zr Zr O O O O O O Zr Zr O O Zr Zr O O O La La La La La La La La La La La La La La La La La La La La La La La La La La La La La La La La La La La La La La La La", "substrate_atoms": 180, "positions_from_the_learned_potential_A": [[-7.86, 4.17, 6.68], [-10.38, 4.27, 6.73], [-7.55, 7.17, 6.81], [-9.2, 2.59, 7.05], [-9.1, 5.93, 7.18], [-9.33, 0.49, 7.01], [-5.56, 2.27, 8.17], [-6.53, 4.09, 8.3], [-5.7, 0.22, 8.46], [-8.2, 2.71, 8.7], [-10.58, 5.82, 8.77], [-7.94, 5.72, 8.88], [-6.9, 0.65, 10.23], [-9.55, 0.74, 10.31], [-6.54, 3.64, 10.4], [-9.19, 6.25, 10.54], [-8.27, 2.4, 10.75], [-9.2, 4.22, 10.99], [-10.94, 5.97, 11.71], [-5.68, 0.51, 12.02], [-10.94, 3.96, 12.22], [-8.28, 6.59, 12.32], [-9.71, 2.19, 12.43], [-7.05, 2.24, 12.48], [-6.91, 4.42, 13.88], [-9.57, 4.47, 13.93], [-5.68, 0.07, 14.04], [-8.34, 2.69, 14.15], [-8.28, 6.15, 14.34], [-8.34, 0.69, 14.65], [-10.11, 2.43, 15.35], [-11.0, 4.26, 15.66], [-10.11, 0.43, 15.85], [-7.45, 3.06, 15.96], [-9.71, 5.93, 16.07], [-7.05, 5.98, 16.12], [-6.08, 0.88, 17.52], [-8.74, 0.94, 17.57], [-10.99, 3.81, 17.68], [-8.34, 6.44, 17.78], [-7.45, 2.61, 17.98], [-8.34, 4.44, 18.28], [-10.13, 6.17, 18.99], [-10.17, 0.73, 19.25], [-10.1, 4.17, 19.46], [-7.51, 6.85, 19.66], [-8.86, 2.38, 19.77], [-6.21, 2.47, 19.8], [-6.08, 4.68, 21.12], [-8.7, 4.69, 21.23], [-10.12, 0.25, 21.27], [-7.45, 2.98, 21.44], [-7.37, 6.37, 21.66], [-7.29, 1.0, 22.18], [-9.17, 2.64, 22.81], [-10.09, 4.49, 22.92], [-9.18, 0.56, 23.0], [-6.58, 3.48, 23.32], [-8.8, 6.13, 23.43], [-6.06, 6.32, 23.45], [-2.54, 4.17, 6.68], [-5.06, 4.27, 6.73], [-2.24, 7.17, 6.81], [-3.88, 2.59, 7.05], [-3.78, 5.93, 7.18], [-4.01, 0.49, 7.01], [-16.2, 2.27, 8.17], [-1.21, 4.09, 8.3], [-0.38, 0.22, 8.46], [-2.88, 2.71, 8.7], [-5.26, 5.82, 8.77], [-2.62, 5.72, 8.88], [-1.58, 0.65, 10.23], [-4.23, 0.74, 10.31], [-1.22, 3.64, 10.4], [-3.87, 6.25, 10.54], [-2.95, 2.4, 10.75], [-3.88, 4.22, 10.99], [-5.62, 5.97, 11.71], [-0.36, 0.51, 12.02], [-5.62, 3.96, 12.22], [-2.96, 6.59, 12.32], [-4.39, 2.19, 12.43], [-1.73, 2.24, 12.48], [-1.59, 4.42, 13.88], [-4.25, 4.47, 13.93], [-0.36, 0.07, 14.04], [-3.02, 2.69, 14.15], [-2.96, 6.15, 14.34], [-3.02, 0.69, 14.65], [-4.79, 2.43, 15.35], [-5.68, 4.26, 15.66], [-4.79, 0.43, 15.85], [-2.13, 3.06, 15.96], [-4.39, 5.93, 16.07], [-1.73, 5.98, 16.12], [-0.76, 0.88, 17.52], [-3.42, 0.94, 17.57], [-5.68, 3.81, 17.68], [-3.02, 6.44, 17.78], [-2.13, 2.61, 17.98], [-3.02, 4.44, 18.28], [-4.81, 6.18, 18.99], [-4.85, 0.74, 19.24], [-4.77, 4.17, 19.45], [-2.11, 6.76, 19.58], [-3.54, 2.38, 19.74], [-0.88, 2.45, 19.76], [-0.74, 4.62, 21.1], [-3.38, 4.65, 21.17], [-4.84, 0.29, 21.24], [-2.11, 2.95, 21.41], [-2.06, 6.32, 21.6], [-2.08, 0.92, 21.83], [-3.85, 2.66, 22.82], [-4.79, 4.55, 22.86], [-3.76, 0.56, 22.9], [-1.21, 3.26, 23.29], [-3.46, 6.12, 23.3], [-0.76, 6.19, 23.3], [-13.17, 4.17, 6.68], [-15.69, 4.27, 6.73], [-12.87, 7.17, 6.81], [-14.52, 2.59, 7.05], [-14.42, 5.93, 7.18], [-14.65, 0.49, 7.01], [-10.88, 2.27, 8.17], [-11.85, 4.09, 8.3], [-11.02, 0.22, 8.46], [-13.52, 2.71, 8.7], [-15.9, 5.82, 8.77], [-13.26, 5.72, 8.88], [-12.22, 0.65, 10.23], [-14.87, 0.74, 10.31], [-11.86, 3.64, 10.4], [-14.51, 6.25, 10.54], [-13.58, 2.4, 10.75], [-14.52, 4.22, 10.99], [-16.26, 5.97, 11.71], [-11.0, 0.51, 12.02], [-16.26, 3.96, 12.22], [-13.6, 6.59, 12.32], [-15.03, 2.19, 12.43], [-12.37, 2.24, 12.48], [-12.23, 4.42, 13.88], [-14.89, 4.47, 13.93], [-10.99, 0.07, 14.04], [-13.65, 2.69, 14.15], [-13.6, 6.15, 14.34], [-13.65, 0.69, 14.65], [-15.43, 2.43, 15.35], [-16.31, 4.26, 15.66], [-15.43, 0.43, 15.85], [-12.77, 3.06, 15.96], [-15.03, 5.93, 16.07], [-12.37, 5.98, 16.12], [-11.4, 0.88, 17.52], [-14.06, 0.94, 17.57], [-16.31, 3.81, 17.68], [-13.65, 6.44, 17.78], [-12.77, 2.61, 17.98], [-13.65, 4.44, 18.28], [-15.41, 6.17, 19.0], [-15.48, 0.73, 19.21], [-15.4, 4.16, 19.44], [-12.78, 6.81, 19.65], [-14.17, 2.38, 19.77], [-11.52, 2.45, 19.8], [-11.38, 4.63, 21.17], [-14.02, 4.65, 21.27], [-15.51, 0.32, 21.2], [-12.74, 2.94, 21.49], [-12.69, 6.33, 21.65], [-12.69, 0.92, 22.06], [-14.48, 2.63, 22.93], [-15.5, 4.49, 22.9], [-14.57, 0.55, 22.91], [-11.79, 3.26, 23.36], [-14.15, 6.14, 23.48], [-11.44, 6.22, 23.48], [-3.81, 3.44, 34.28], [-5.07, 5.14, 31.42], [-2.19, 5.21, 28.42], [-2.72, 3.15, 25.16], [-10.11, 2.71, 34.28], [-11.37, 4.41, 31.42], [-8.38, 4.67, 28.76], [-9.76, 2.59, 25.82], [-7.17, 4.9, 34.28], [-8.43, 6.59, 31.42], [-5.82, 6.93, 28.34], [-7.08, 4.94, 25.3], [-4.22, 7.08, 34.28], [-4.66, 1.5, 31.42], [-1.61, 1.22, 28.37], [-4.03, 6.51, 25.83], [-13.47, 4.17, 34.28], [-14.73, 5.87, 31.42], [-11.85, 6.38, 28.34], [-12.88, 4.6, 25.1], [-10.52, 6.35, 34.28], [-10.96, 0.77, 31.42], [-7.85, 1.27, 28.2], [-9.98, 6.24, 25.93], [-6.75, 1.26, 34.28], [-8.02, 2.95, 31.42], [-4.82, 3.31, 27.91], [-6.24, 1.48, 24.67], [-0.87, 5.63, 34.28], [-1.3, 0.04, 31.42], [-14.02, 0.15, 28.35], [-16.17, 6.42, 25.75], [-13.05, 0.53, 34.28], [-14.31, 2.23, 31.42], [-11.59, 2.74, 28.23], [-12.06, 0.82, 24.83], [-0.45, 1.99, 34.28], [-1.72, 3.68, 31.42], [-15.0, 3.89, 28.45], [-15.43, 2.34, 25.63]], "relaxed_positions_A": [[-7.86, 4.17, 6.68], [-10.38, 4.27, 6.73], [-7.55, 7.17, 6.81], [-9.2, 2.59, 7.05], [-9.1, 5.93, 7.18], [-9.33, 0.49, 7.01], [-5.56, 2.27, 8.17], [-6.53, 4.09, 8.3], [-5.7, 0.22, 8.46], [-8.2, 2.71, 8.7], [-10.58, 5.82, 8.77], [-7.94, 5.72, 8.88], [-6.9, 0.65, 10.23], [-9.55, 0.74, 10.31], [-6.54, 3.64, 10.4], [-9.19, 6.25, 10.54], [-8.27, 2.4, 10.75], [-9.2, 4.22, 10.99], [-10.94, 5.97, 11.71], [-5.68, 0.51, 12.02], [-10.94, 3.96, 12.22], [-8.28, 6.59, 12.32], [-9.71, 2.19, 12.43], [-7.05, 2.24, 12.48], [-6.91, 4.42, 13.88], [-9.57, 4.47, 13.93], [-5.68, 0.07, 14.04], [-8.34, 2.69, 14.15], [-8.28, 6.15, 14.34], [-8.34, 0.69, 14.65], [-10.11, 2.43, 15.35], [-11.0, 4.26, 15.66], [-10.11, 0.43, 15.85], [-7.45, 3.06, 15.96], [-9.71, 5.93, 16.07], [-7.05, 5.98, 16.12], [-6.08, 0.88, 17.52], [-8.74, 0.94, 17.57], [-10.99, 3.81, 17.68], [-8.34, 6.44, 17.78], [-7.45, 2.61, 17.98], [-8.34, 4.44, 18.28], [-10.13, 6.16, 18.96], [-10.17, 0.72, 19.28], [-10.09, 4.17, 19.48], [-7.51, 6.85, 19.63], [-8.85, 2.38, 19.75], [-6.21, 2.47, 19.77], [-6.07, 4.67, 21.12], [-8.7, 4.69, 21.2], [-10.14, 0.26, 21.27], [-7.44, 2.97, 21.47], [-7.38, 6.38, 21.66], [-7.27, 1.01, 22.19], [-9.14, 2.66, 22.84], [-10.1, 4.48, 22.9], [-9.17, 0.55, 23.02], [-6.59, 3.49, 23.33], [-8.79, 6.1, 23.41], [-6.07, 6.29, 23.4], [-2.54, 4.17, 6.68], [-5.06, 4.27, 6.73], [-2.24, 7.17, 6.81], [-3.88, 2.59, 7.05], [-3.78, 5.93, 7.18], [-4.01, 0.49, 7.01], [-16.2, 2.27, 8.17], [-1.21, 4.09, 8.3], [-0.38, 0.22, 8.46], [-2.88, 2.71, 8.7], [-5.26, 5.82, 8.77], [-2.62, 5.72, 8.88], [-1.58, 0.65, 10.23], [-4.23, 0.74, 10.31], [-1.22, 3.64, 10.4], [-3.87, 6.25, 10.54], [-2.95, 2.4, 10.75], [-3.88, 4.22, 10.99], [-5.62, 5.97, 11.71], [-0.36, 0.51, 12.02], [-5.62, 3.96, 12.22], [-2.96, 6.59, 12.32], [-4.39, 2.19, 12.43], [-1.73, 2.24, 12.48], [-1.59, 4.42, 13.88], [-4.25, 4.47, 13.93], [-0.36, 0.07, 14.04], [-3.02, 2.69, 14.15], [-2.96, 6.15, 14.34], [-3.02, 0.69, 14.65], [-4.79, 2.43, 15.35], [-5.68, 4.26, 15.66], [-4.79, 0.43, 15.85], [-2.13, 3.06, 15.96], [-4.39, 5.93, 16.07], [-1.73, 5.98, 16.12], [-0.76, 0.88, 17.52], [-3.42, 0.94, 17.57], [-5.68, 3.81, 17.68], [-3.02, 6.44, 17.78], [-2.13, 2.61, 17.98], [-3.02, 4.44, 18.28], [-4.81, 6.17, 18.97], [-4.85, 0.73, 19.27], [-4.77, 4.17, 19.47], [-2.13, 6.76, 19.57], [-3.55, 2.38, 19.71], [-0.88, 2.45, 19.74], [-0.75, 4.62, 21.1], [-3.39, 4.65, 21.17], [-4.86, 0.31, 21.24], [-2.12, 2.93, 21.42], [-2.06, 6.32, 21.63], [-2.09, 0.91, 21.82], [-3.87, 2.65, 22.82], [-4.79, 4.53, 22.86], [-3.77, 0.54, 22.93], [-1.2, 3.23, 23.26], [-3.45, 6.09, 23.33], [-0.76, 6.18, 23.31], [-13.17, 4.17, 6.68], [-15.69, 4.27, 6.73], [-12.87, 7.17, 6.81], [-14.52, 2.59, 7.05], [-14.42, 5.93, 7.18], [-14.65, 0.49, 7.01], [-10.88, 2.27, 8.17], [-11.85, 4.09, 8.3], [-11.02, 0.22, 8.46], [-13.52, 2.71, 8.7], [-15.9, 5.82, 8.77], [-13.26, 5.72, 8.88], [-12.22, 0.65, 10.23], [-14.87, 0.74, 10.31], [-11.86, 3.64, 10.4], [-14.51, 6.25, 10.54], [-13.58, 2.4, 10.75], [-14.52, 4.22, 10.99], [-16.26, 5.97, 11.71], [-11.0, 0.51, 12.02], [-16.26, 3.96, 12.22], [-13.6, 6.59, 12.32], [-15.03, 2.19, 12.43], [-12.37, 2.24, 12.48], [-12.23, 4.42, 13.88], [-14.89, 4.47, 13.93], [-10.99, 0.07, 14.04], [-13.65, 2.69, 14.15], [-13.6, 6.15, 14.34], [-13.65, 0.69, 14.65], [-15.43, 2.43, 15.35], [-16.31, 4.26, 15.66], [-15.43, 0.43, 15.85], [-12.77, 3.06, 15.96], [-15.03, 5.93, 16.07], [-12.37, 5.98, 16.12], [-11.4, 0.88, 17.52], [-14.06, 0.94, 17.57], [-16.31, 3.81, 17.68], [-13.65, 6.44, 17.78], [-12.77, 2.61, 17.98], [-13.65, 4.44, 18.28], [-15.42, 6.16, 18.97], [-15.49, 0.72, 19.24], [-15.4, 4.16, 19.47], [-12.79, 6.8, 19.62], [-14.17, 2.38, 19.74], [-11.53, 2.46, 19.78], [-11.38, 4.64, 21.16], [-14.04, 4.65, 21.24], [-15.53, 0.32, 21.21], [-12.75, 2.94, 21.51], [-12.7, 6.32, 21.67], [-12.66, 0.93, 22.07], [-14.46, 2.64, 22.92], [-15.49, 4.48, 22.9], [-14.55, 0.54, 22.93], [-11.79, 3.25, 23.34], [-14.13, 6.12, 23.49], [-11.44, 6.2, 23.48], [-3.32, 3.41, 34.36], [-4.59, 5.11, 31.49], [-2.16, 5.18, 28.51], [-2.71, 3.11, 25.16], [-9.62, 2.68, 34.36], [-10.89, 4.38, 31.49], [-8.31, 4.58, 28.58], [-9.61, 2.56, 25.78], [-6.68, 4.87, 34.36], [-7.95, 6.56, 31.49], [-5.73, 7.0, 28.38], [-7.01, 5.04, 25.34], [-3.74, 7.05, 34.36], [-4.17, 1.47, 31.49], [-1.67, 1.39, 28.52], [-3.89, 6.61, 25.89], [-12.98, 4.14, 34.36], [-14.25, 5.83, 31.49], [-11.95, 6.3, 28.42], [-12.85, 4.51, 25.13], [-10.04, 6.32, 34.36], [-10.47, 0.74, 31.49], [-7.9, 1.13, 28.42], [-9.95, 6.24, 25.91], [-6.27, 1.23, 34.36], [-7.53, 2.92, 31.49], [-4.92, 3.28, 28.1], [-6.19, 1.56, 24.77], [-0.38, 5.59, 34.36], [-0.82, 0.01, 31.49], [-14.13, 0.27, 28.49], [-16.14, 6.4, 25.77], [-12.57, 0.5, 34.36], [-13.83, 2.19, 31.49], [-11.57, 2.67, 28.36], [-12.03, 0.75, 24.9], [0.03, 1.95, 34.36], [-1.23, 3.65, 31.49], [-14.92, 3.92, 28.54], [-15.45, 2.33, 25.63]], "largest_force_eV_per_A": 0.344}, "notes_on_the_results": {"warnings": ["In the joined cell, through much of the slab of La, some distances between neighbours have changed by about 0.4 Å beyond any strain, so it may no longer have the structure that is named.", "Relaxation hadn't settled in the joined cell (0.34 eV/Å)."]}, "run_times": ["structure search with the learned potential PET-MAD and D3 (220 atoms): 429 s on 16 vCPUs (Intel Xeon).", "r²SCAN+rVV10 potentials and edges of a bulk crystal in our DFT code (12 atoms): 6 s on 16 vCPUs (AMD EPYC).", "HSE06 band edges of a bulk crystal in our DFT code (12 atoms): 7 s on 16 vCPUs (AMD EPYC).", "r²SCAN+rVV10 relaxation of a slab in our DFT code, 4 runs (40 to 220 atoms): 1,207 to 11,675 s each on 16 vCPUs (Intel Xeon).", "r²SCAN+rVV10 single point of a slab in our DFT code (220 atoms): 794 s on 60 vCPUs (AMD EPYC).", "r²SCAN+rVV10 relaxation of a slab in our DFT code (180 atoms): 171 s on 16 vCPUs (Intel Xeon).", "r²SCAN+rVV10 single point of a slab in our DFT code (180 atoms): 275 s on 16 vCPUs (Intel Xeon).", "r²SCAN+rVV10 single point of a slab in our DFT code (40 atoms): 191 s on 16 vCPUs (Intel Xeon)."]}